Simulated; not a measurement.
{"series": "Wet etching by HF with H₃O⁺, with 3 further water molecules: Si–Si bonds of a centre with H in cages cut from silicon", "what_changes": "the site", "about": "These values are gathered from the members' own records, and the series may have further members that aren't given here. A pair of members is compared in the methods that have both. The methods disagree on it if two put it in opposite orders, each by more than any stated margin, and it's otherwise too close to tell if one is within that margin. Signs are counted likewise. A percentage is null where the mean size is within the margin. Agreement between methods doesn't show that they're right.", "quantities": [{"quantity": "the free-energy barrier at 25 °C, in kJ/mol, as the largest rise from the separate reactants, their complex or an intermediate", "methods_and_checks": ["Each cluster is a free molecule, whose name gives the bond that breaks after a dash, or as atoms 1 and 2 of its SMILES, and one step's rate isn't a film's etch rate. The functionals' values are def2-TZVPD single points by PySCF 2.15.1, in SMD water unless another continuum is named, on B3LYP-D4's structures, which a learned potential proposed, and with B3LYP-D4's vibrations. Any CCSD(T) is Psi4 1.11's DLPNO, with MP2's correction to the basis limit and ωB97M-V's solvation. The separate reactants are the cluster alone, and the etchant with its waters, each at 1 mol/L but for water, which is pure. Every method's barrier is along the path whose top is the lowest found by ωB97M-V, though it may start from a minimum beside that path, and every method's highest free energy is on that same path, which needn't be the lowest by the other methods. These calculations missed their check against measurements. ωB97M-V's barriers are 13 kJ/mol (17%) off on average for molecules in water, and order 49 of 53 clearly different pairs rightly, but its differences are about as far off as the measured ones are large. Against films' etch rates it's 27 kJ/mol (30%) off for Si, Ge and their compounds, and 44 (54%) too low for metals' oxides. It orders only 24 of 35 clear pairs of films rightly, and wrongly makes nitride faster than silica in dilute HF, and Ge slower than Si in H₂O₂.", "The etchant's parts start together, and the cost of bringing them together from a dilute bath is left out."], "members": [{"member": "SiH–Si at a corner of a ten-atom cage cut from silicon and capped with H, as on a (111) face", "note": "Direct. Its zero leaves out the coming together of HF and H₃O⁺ from a dilute bath, whose free energy is +21 kJ/mol by ωB97M-V at 1 mol/L, from three waters round each.", "ωB97M-V": 153.7, "PBE0-D3(BJ)": 161.5, "r²SCAN-D4": 158.4, "LC-ωPBE-D3(BJ)": 173.0, "ωB97M-V in C-PCM": 175.8}, {"member": "SiH₂–Si on an edge of a ten-atom cage cut from silicon and capped with H, as on a (100) face", "note": "Direct. Its zero leaves out the coming together of HF and H₃O⁺ from a dilute bath, whose free energy is +21 kJ/mol by ωB97M-V at 1 mol/L, from three waters round each.", "ωB97M-V": 129.0, "PBE0-D3(BJ)": 135.4, "r²SCAN-D4": 131.5, "LC-ωPBE-D3(BJ)": 144.7, "ωB97M-V in C-PCM": 150.8}], "agreement": {"margin": 4.0, "all methods": {"on_each_member's_sign": {"agree": 2, "disagree": 0}, "on_each_pair's_order": {"agree": 1, "disagree": 0}}, "PBE0-D3(BJ) against ωB97M-V": {"on_each_member's_sign": {"agree": 2, "disagree": 0}, "on_each_pair's_order": {"agree": 1, "disagree": 0}, "mean_difference": 7.1, "mean_absolute_difference_as_percent_of_the_mean_size": 5.0, "mean_absolute_difference_in_changes_between_members_as_percent_of_their_mean_size": 5.7}, "r²SCAN-D4 against ωB97M-V": {"on_each_member's_sign": {"agree": 2, "disagree": 0}, "on_each_pair's_order": {"agree": 1, "disagree": 0}, "mean_difference": 3.6, "mean_absolute_difference_as_percent_of_the_mean_size": 2.5, "mean_absolute_difference_in_changes_between_members_as_percent_of_their_mean_size": 8.9}, "LC-ωPBE-D3(BJ) against ωB97M-V": {"on_each_member's_sign": {"agree": 2, "disagree": 0}, "on_each_pair's_order": {"agree": 1, "disagree": 0}, "mean_difference": 17.5, "mean_absolute_difference_as_percent_of_the_mean_size": 12.4, "mean_absolute_difference_in_changes_between_members_as_percent_of_their_mean_size": 14.6}, "ωB97M-V in C-PCM against ωB97M-V": {"on_each_member's_sign": {"agree": 2, "disagree": 0}, "on_each_pair's_order": {"agree": 1, "disagree": 0}, "mean_difference": 22.0, "mean_absolute_difference_as_percent_of_the_mean_size": 15.5, "mean_absolute_difference_in_changes_between_members_as_percent_of_their_mean_size": 1.2}}}, {"quantity": "the path's highest free energy above the separate reactants at 25 °C, in kJ/mol", "methods_and_checks": ["Each cluster is a free molecule, whose name gives the bond that breaks after a dash, or as atoms 1 and 2 of its SMILES, and one step's rate isn't a film's etch rate. The functionals' values are def2-TZVPD single points by PySCF 2.15.1, in SMD water unless another continuum is named, on B3LYP-D4's structures, which a learned potential proposed, and with B3LYP-D4's vibrations. Any CCSD(T) is Psi4 1.11's DLPNO, with MP2's correction to the basis limit and ωB97M-V's solvation. The separate reactants are the cluster alone, and the etchant with its waters, each at 1 mol/L but for water, which is pure. Every method's barrier is along the path whose top is the lowest found by ωB97M-V, though it may start from a minimum beside that path, and every method's highest free energy is on that same path, which needn't be the lowest by the other methods. These calculations missed their check against measurements. ωB97M-V's barriers are 13 kJ/mol (17%) off on average for molecules in water, and order 49 of 53 clearly different pairs rightly, but its differences are about as far off as the measured ones are large. Against films' etch rates it's 27 kJ/mol (30%) off for Si, Ge and their compounds, and 44 (54%) too low for metals' oxides. It orders only 24 of 35 clear pairs of films rightly, and wrongly makes nitride faster than silica in dilute HF, and Ge slower than Si in H₂O₂.", "The etchant's parts start together, and the cost of bringing them together from a dilute bath is left out."], "members": [{"member": "SiH–Si at a corner of a ten-atom cage cut from silicon and capped with H, as on a (111) face", "ωB97M-V": 153.7, "PBE0-D3(BJ)": 161.5, "r²SCAN-D4": 158.4, "LC-ωPBE-D3(BJ)": 173.0, "ωB97M-V in C-PCM": 175.8}, {"member": "SiH₂–Si on an edge of a ten-atom cage cut from silicon and capped with H, as on a (100) face", "ωB97M-V": 129.0, "PBE0-D3(BJ)": 135.4, "r²SCAN-D4": 131.5, "LC-ωPBE-D3(BJ)": 144.7, "ωB97M-V in C-PCM": 150.8}], "agreement": {"margin": 4.0, "all methods": {"on_each_member's_sign": {"agree": 2, "disagree": 0}, "on_each_pair's_order": {"agree": 1, "disagree": 0}}, "PBE0-D3(BJ) against ωB97M-V": {"on_each_member's_sign": {"agree": 2, "disagree": 0}, "on_each_pair's_order": {"agree": 1, "disagree": 0}, "mean_difference": 7.1, "mean_absolute_difference_as_percent_of_the_mean_size": 5.0, "mean_absolute_difference_in_changes_between_members_as_percent_of_their_mean_size": 5.7}, "r²SCAN-D4 against ωB97M-V": {"on_each_member's_sign": {"agree": 2, "disagree": 0}, "on_each_pair's_order": {"agree": 1, "disagree": 0}, "mean_difference": 3.6, "mean_absolute_difference_as_percent_of_the_mean_size": 2.5, "mean_absolute_difference_in_changes_between_members_as_percent_of_their_mean_size": 8.9}, "LC-ωPBE-D3(BJ) against ωB97M-V": {"on_each_member's_sign": {"agree": 2, "disagree": 0}, "on_each_pair's_order": {"agree": 1, "disagree": 0}, "mean_difference": 17.5, "mean_absolute_difference_as_percent_of_the_mean_size": 12.4, "mean_absolute_difference_in_changes_between_members_as_percent_of_their_mean_size": 14.6}, "ωB97M-V in C-PCM against ωB97M-V": {"on_each_member's_sign": {"agree": 2, "disagree": 0}, "on_each_pair's_order": {"agree": 1, "disagree": 0}, "mean_difference": 22.0, "mean_absolute_difference_as_percent_of_the_mean_size": 15.5, "mean_absolute_difference_in_changes_between_members_as_percent_of_their_mean_size": 1.2}}}]}